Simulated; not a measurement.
{"series": "Selective deposition: each precursor on a layer of tBuCOOH [pivalic acid] on amorphous Al₂O₃ with 7.2 OH per nm²", "what_changes": "the precursor", "about": "These values are gathered from the members' own records, and the series may have further members that aren't given here. A pair of members is compared in the methods that have both. The methods disagree on it if two put it in opposite orders, each by more than any stated margin, and it's otherwise too close to tell if one is within that margin. Signs are counted likewise. A percentage is null where the mean size is within the margin. Agreement between methods doesn't show that they're right.", "quantities": [{"quantity": "the whole precursor's adsorption energy on the full layer, in eV", "methods_and_checks": ["Plane-wave PAW DFT on slabs in the DFT code. Learned potentials proposed the structures, r²SCAN+rVV10 converged them, and any other method is a single point on those. Energies have no zero-point terms. Each member has the fastest of its searched reactions, by transition-state theory at 250 °C and 10 Pa, so the sort can change along the series. A product can fall back until its by-product leaves, or until a further step uses it up, which is assumed to take a second. An H atom that splits off an arriving molecule on a metal is assumed not to return. The layer is one packing in a small periodic cell, on an ideal slab, and a missing molecule repeats in every cell. A real layer has a range of gaps, and boundaries and dirt, and can spread aside to make room. A co-reactant can also change it, as by hydrolysing a silane's remaining ligands. So these numbers don't say whether a real film grows. No barrier in a layer has been checked against a measurement. Forty cases on layers were searched again, from another seed and with twice the effort. In r²SCAN+rVV10, 76 bound states moved by 0.06 eV on average (5% of the binding), and three were lower by 0.2 to 0.9 eV. 126 reactions' tops moved by 0.15 eV (13% of their mean distance from the gas's level): 12 were lower by 0.2 to 1.3 eV, and 14 higher by 0.2 to 1.0. So the fastest rate at 250 °C moved over a hundredfold on 17 of 75 faces. Both searches share their potentials and their rules for sites, and can miss the same path. These are calculated steps on ideal slabs, and no forecast of whether or where a film grows, even where the methods agree. A rule that we built on such steps called 22 of 50 published cases of selective deposition rightly (44%), where always saying “no selectivity” gets 25."], "members": [{"member": "Mo(CO)₆ [hexacarbonylmolybdenum]", "r²SCAN+rVV10": -0.37, "rev-vdW-DF2": -0.3, "optB88-vdW": -0.5, "HSE06-D3(BJ)": -0.4, "ωB97M-V": -0.41}, {"member": "MoCl₅ [molybdenum pentachloride]", "r²SCAN+rVV10": -0.43, "rev-vdW-DF2": -0.36, "optB88-vdW": -0.57, "HSE06-D3(BJ)": -0.52}, {"member": "MoO₂Cl₂ [dichlorodioxomolybdenum]", "r²SCAN+rVV10": -0.33, "rev-vdW-DF2": -0.27, "optB88-vdW": -0.42, "HSE06-D3(BJ)": -0.39}], "agreement": {"margin": 0.1, "all methods": {"on_each_member's_sign": {"agree": 3, "disagree": 0}, "on_each_pair's_order": {"agree": 0, "disagree": 0, "too_close_to_tell": 3}}, "rev-vdW-DF2 against r²SCAN+rVV10": {"on_each_member's_sign": {"agree": 3, "disagree": 0}, "on_each_pair's_order": {"agree": 0, "disagree": 0, "too_close_to_tell": 3}, "mean_difference": 0.0667, "mean_absolute_difference_as_percent_of_the_mean_size": 17.7, "mean_absolute_difference_in_changes_between_members_as_percent_of_their_mean_size": null}, "optB88-vdW against r²SCAN+rVV10": {"on_each_member's_sign": {"agree": 3, "disagree": 0}, "on_each_pair's_order": {"agree": 0, "disagree": 0, "too_close_to_tell": 3}, "mean_difference": -0.12, "mean_absolute_difference_as_percent_of_the_mean_size": 31.9, "mean_absolute_difference_in_changes_between_members_as_percent_of_their_mean_size": null}, "HSE06-D3(BJ) against r²SCAN+rVV10": {"on_each_member's_sign": {"agree": 3, "disagree": 0}, "on_each_pair's_order": {"agree": 0, "disagree": 0, "too_close_to_tell": 3}, "mean_difference": -0.06, "mean_absolute_difference_as_percent_of_the_mean_size": 15.9, "mean_absolute_difference_in_changes_between_members_as_percent_of_their_mean_size": null}}}, {"quantity": "the energy of the fastest reaction's top on the full layer, from the reactants, in eV"}, {"quantity": "the whole precursor's adsorption energy on the layer with one molecule missing, in eV", "methods_and_checks": ["Plane-wave PAW DFT on slabs in the DFT code. Learned potentials proposed the structures, r²SCAN+rVV10 converged them, and any other method is a single point on those. Energies have no zero-point terms. Each member has the fastest of its searched reactions, by transition-state theory at 250 °C and 10 Pa, so the sort can change along the series. A product can fall back until its by-product leaves, or until a further step uses it up, which is assumed to take a second. An H atom that splits off an arriving molecule on a metal is assumed not to return. The layer is one packing in a small periodic cell, on an ideal slab, and a missing molecule repeats in every cell. A real layer has a range of gaps, and boundaries and dirt, and can spread aside to make room. A co-reactant can also change it, as by hydrolysing a silane's remaining ligands. So these numbers don't say whether a real film grows. No barrier in a layer has been checked against a measurement. Forty cases on layers were searched again, from another seed and with twice the effort. In r²SCAN+rVV10, 76 bound states moved by 0.06 eV on average (5% of the binding), and three were lower by 0.2 to 0.9 eV. 126 reactions' tops moved by 0.15 eV (13% of their mean distance from the gas's level): 12 were lower by 0.2 to 1.3 eV, and 14 higher by 0.2 to 1.0. So the fastest rate at 250 °C moved over a hundredfold on 17 of 75 faces. Both searches share their potentials and their rules for sites, and can miss the same path. These are calculated steps on ideal slabs, and no forecast of whether or where a film grows, even where the methods agree. A rule that we built on such steps called 22 of 50 published cases of selective deposition rightly (44%), where always saying “no selectivity” gets 25."], "members": [{"member": "Mo(CO)₆ [hexacarbonylmolybdenum]", "r²SCAN+rVV10": -0.52, "rev-vdW-DF2": -0.44, "optB88-vdW": -0.7, "HSE06-D3(BJ)": -0.59, "ωB97M-V": -0.56}, {"member": "MoCl₅ [molybdenum pentachloride]", "r²SCAN+rVV10": -0.79, "rev-vdW-DF2": -0.71, "optB88-vdW": -1.02, "HSE06-D3(BJ)": -0.95}, {"member": "MoO₂Cl₂ [dichlorodioxomolybdenum]", "r²SCAN+rVV10": -1.14, "rev-vdW-DF2": -0.86, "optB88-vdW": -1.13, "HSE06-D3(BJ)": -1.18, "ωB97M-V": -1.08}], "agreement": {"margin": 0.1, "all methods": {"on_each_member's_sign": {"agree": 3, "disagree": 0}, "on_each_pair's_order": {"agree": 3, "disagree": 0}}, "rev-vdW-DF2 against r²SCAN+rVV10": {"on_each_member's_sign": {"agree": 3, "disagree": 0}, "on_each_pair's_order": {"agree": 3, "disagree": 0}, "mean_difference": 0.147, "mean_absolute_difference_as_percent_of_the_mean_size": 18.0, "mean_absolute_difference_in_changes_between_members_as_percent_of_their_mean_size": 32.3}, "optB88-vdW against r²SCAN+rVV10": {"on_each_member's_sign": {"agree": 3, "disagree": 0}, "on_each_pair's_order": {"agree": 3, "disagree": 0}, "mean_difference": -0.133, "mean_absolute_difference_as_percent_of_the_mean_size": 17.1, "mean_absolute_difference_in_changes_between_members_as_percent_of_their_mean_size": 38.7}, "HSE06-D3(BJ) against r²SCAN+rVV10": {"on_each_member's_sign": {"agree": 3, "disagree": 0}, "on_each_pair's_order": {"agree": 3, "disagree": 0}, "mean_difference": -0.09, "mean_absolute_difference_as_percent_of_the_mean_size": 11.0, "mean_absolute_difference_in_changes_between_members_as_percent_of_their_mean_size": 19.4}, "ωB97M-V against r²SCAN+rVV10": {"on_each_member's_sign": {"agree": 2, "disagree": 0}, "on_each_pair's_order": {"agree": 1, "disagree": 0}, "mean_difference": 0.01, "mean_absolute_difference_as_percent_of_the_mean_size": 6.0, "mean_absolute_difference_in_changes_between_members_as_percent_of_their_mean_size": 16.1}}}, {"quantity": "the energy of the fastest reaction's top on the layer with one molecule missing, from the reactants, in eV"}]}